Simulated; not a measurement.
{"formula": "NbPtAu", "space_group": "Cmcm", "property": "plasma frequency and Fermi velocity", "method": {"name": "r²SCAN", "program": "The DFT code and BoltzTraP2 26.3.1", "known_error": "In our tests on 28 metals, its plasma frequencies missed the measured ones by 13% in the median and were mostly too high, most of all in the magnets Fe and FeSn, at 1.7 and 2.6 times the measured."}, "notes": ["BoltzTraP2 interpolated the bands from 936 irreducible k-points. The sums over the Fermi surface are at 300 K, without spin–orbit coupling. The plasma frequency is Drude's, unscreened. All electrons are taken to have one mean free path λ, which isn't calculated. Correlations that make electrons heavier are left out."], "values": {"plasma_frequency_eV": 4.81, "rms_fermi_velocity_1e5_m_per_s": 4.88, "resistivity_times_mean_free_path_1e-16_ohm_m2": 11.2, "lowest_plasma_frequency_eV": 2.64, "highest_plasma_frequency_eV": 6.74, "resistivity_times_mean_free_path_along_best_axis_1e-16_ohm_m2": 6.34, "resistivity_times_mean_free_path_along_worst_axis_1e-16_ohm_m2": 30.8}, "structure": {"cell": {"a": 2.815, "b": 15.056, "c": 4.667}, "sites": [["Nb", "4c", 0, 0.107, 0.25], ["Pt", "4c", 0, 0.4482, 0.25], ["Au", "4c", 0, 0.7799, 0.25]], "relaxed_in": "r²SCAN", "starting_structure": "a guess, made by putting other elements into another crystal's structure, and relaxing or resizing it with learned potentials"}, "ground_state": {"method": "r²SCAN", "program": "dft", "energy_above_hull_meV_per_atom": 15, "magnetic_order": "none"}, "notes_on_the_results": {"notes": ["The plasma frequency is 6.74 eV along a, 4.13 along b and 2.64 along c, with a root mean square of 4.81. On their own k-mesh, these sums have 0.61 states per eV and atom at the Fermi level.", "The resistivity times λ is 6.34 × 10⁻¹⁶ Ω m² along a, 12.9 along b and 30.8 along c, with a harmonic mean of 11.2.", "The remaining notes are on the crystal's structure and ground state.", "The crystal lies 15 meV per atom above another structure of this formula, one from our own calculations in space group C2/m."]}, "run_times": {"this_property": ["r²SCAN single point with band energies (6 atoms, 450 k-points, bands at 156 k-points): 20 s on 4 vCPUs (AMD EPYC).", "r²SCAN single point with band energies, 4 runs (6 atoms, 450 k-points): from 9 s (bands at 375 k-points) to 13 s (bands at 936 k-points) on 16 vCPUs (AMD EPYC), summing to 41 s.", "BoltzTraP2, band interpolation and Boltzmann transport, 3 runs (6 atoms, 6 bands): from 5 s (156 irreducible k-points) to 10 s (936 irreducible k-points) on 4 vCPUs, summing to 23 s.", "Together these used 14 vCPU-minutes."]}}